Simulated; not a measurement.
{"formula": "AgTeSeBr", "space_group": "P2_1/c", "property": "Bader charges", "method": {"name": "r²SCAN+rVV10, with Bader's analysis of the density", "program": "our DFT code", "known_error": "In our tests on over 100 crystals, our DFT code's and VASP's mean charges of an element differed by 0.01 e in the median, and by about 0.3 e at most, in perchlorates, where our DFT code's match a calculation with all the electrons."}, "notes": ["A Bader charge is not an oxidation state: in a salt it's usually smaller, and in an alloy it also counts how the atoms share the space.", "Our own script averages the atoms' charges, and gives any maximum of the density on a bond between two like atoms of a non-metal or metalloid to those atoms.", "The values leave out spin–orbit coupling.", "The remaining notes are on the crystal's structure and ground state.", "r²SCAN+rVV10 puts Cu's and Ag's filled d levels too high, so such a compound's gap is typically 0.6 to 1.1 eV too narrow, and can close."], "values": {"mean_charges_e": {"Ag": 0.36, "Te": 0.5, "Se": -0.33, "Br": -0.53}, "mean_basin_volumes_Å3": {"Ag": 21.8, "Te": 30.0, "Se": 29.2, "Br": 33.3}}, "structure": {"cell": {"a": 8.751, "b": 4.612, "c": 12.769, "beta": 117.42}, "sites": [["Ag", "4e", 0.1995, 0.086, 0.2578], ["Te", "4e", 0.2925, -0.0052, 0.642], ["Se", "4e", 0.453, 0.7005, 0.3549], ["Br", "4e", 0.0994, 0.1652, 0.9038]], "relaxed_in": "r²SCAN+rVV10", "starting_structure": "a guess, made by putting other elements into another crystal's structure, and relaxing or resizing it with learned potentials"}, "ground_state": {"method": "r²SCAN+rVV10", "program": "our DFT code", "energy_above_hull_meV_per_atom": 0, "magnetic_order": "none"}, "run_times": {"this_property": ["Our DFT code, r²SCAN+rVV10 single point with Bader charges (16 atoms, 96 k-points): 17 s on 16 vCPUs (Intel Xeon)."]}}